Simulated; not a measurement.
{"film": "amorphous Ga₂O₃", "defect": "one F in place of an O", "series": "F atoms in place of O in amorphous Ga₂O₃, from site to site", "method": "Plane-wave PAW DFT in our DFT code, at the one k-point (¼, ¼, ¼) and at the film's own fixed lattice. r²SCAN found the structures, with the middle of a smooth cutoff at 330 eV in the searches and then at 540 eV. HSE06, DD-PBE0 and HISS are single points at those structures, at 510 eV. DD-PBE0 has 1/ε∞ = 0.307 of exact exchange, by the film's calculated ε∞, and HISS is a double range-separated hybrid. An even number of electrons was relaxed without spin, and then tested for a lower magnetic state in r²SCAN, but not in the hybrids. \"HSE06, relaxed\" is no single point, but has each structure converged again in HSE06. At each charge DFT relaxed starting structures about the site. Where a first round of those gave a form of the wanted sort, with an even number of electrons, a learned potential proposed more. The lowest form of that sort was taken, which needn't be the lowest in the cell. Where hops were searched, it then settled, step by step, into any lower minimum that it reaches with its charge kept, either over less than 0.2 eV or, if that minimum is no hop away, by a way no higher than its lowest hop. The film wasn't annealed about it. At +1 it's the ion F⁻ at the chosen O's site, or within 2.5 Å of it. At −1, r²SCAN searched for a form that traps two further electrons on metals, of which one lies within 4.2 Å of that site or of the ion. Where there is none, or the level (+1/−1) lies over the conduction edge, it's a shallow donor as far as this search shows, and any such trap is at most metastable. Its starts had the ion at or beside its site, so that form and level are for an ion that has had no time to diffuse away. Parting into a neutral vacancy and a distant ion is often lower, and is estimated apart, where both were calculated. That adds the vacancy's formation energy to that of the added ion that is its cell's lowest in r²SCAN, with no interaction or barrier. Charge 0 wasn't searched, since all three traps of one electron that we tested gave it to the band in a larger cell. A hop moves the defect by over 1.5 Å, or changes which anions are bonded to each other. It keeps its charge all the way, and in r²SCAN has a barrier back of at least 0.15 eV. Ways on which the charge leaves for a band weren't aimed at, and don't count. A move of under 2.5 Å counts only if the ion both loses a metal and gains one. Changing places with an O was hardly searched. A hop may only cross the void that it's in, and leaving that can take several times as much, so the lowest doesn't show how mobile it is. Its hops were aimed at places between the film's atoms. Most leave its own site vacant, though an O may move in. Those by way of a second vacancy, which may be far lower, weren't searched. A hop's barrier is r²SCAN's highest saddle over the start, with no zero-point energy or correction for images. Where it has several, those within 0.1 eV of that one were tested too, and some lower ones, as where its prefactor is large. Its rate adds the waiting time over any of them that lengthens the wait by a quarter or more in some method. An untested one may still be the slowest. A rate is along that one way, and counts no time in any minimum but the start. A hop's end may fall further. A single hop may be undone, so these aren't the activation energies of diffusion. Climbing-image nudged elastic bands (NEBs) ran towards the likeliest neighbouring minima. A saddle was sought at each hump, and any that converged was relaxed down both sides, until saddles, or NEBs with no hump, joined the two ends, or a few rounds had run. The lowest hops found are given, with each sort of end in turn. Rates are from harmonic transition-state theory with quantum modes and no thermal expansion, times Skodje and Truhlar's tunnelling factor for a parabolic barrier. A prefactor is one saddle's rate divided by exp(−barrier/kT), so it includes the zero-point energy, which the barrier leaves out. Every method's rate has r²SCAN's prefactor, in which any other mode within 15 cm⁻¹ of zero counts as 15. The modes are the whole cell's, at the lower cutoff. Structures and charges are r²SCAN's. A way that was still unjoined after a few rounds of NEBs was dropped, unless those put it under every joined hop, in which case more were run. In, Ga and Zn count as bonded to O, F or N within 2.65, 2.35 and 2.5 Å, and to Cl within 0.35 more. Two anions are bonded within 2.1 Å, or 2.3 with Cl. A metal's count of O leaves out an added O₂. Its bond to O is broken or made if it passes that length by 0.15 Å on both sides.", "film's_making": "The film is modelled by 8 cubic, periodic and stoichiometric cells of 180 atoms, with no surface and no hydrogen of their own. A learned potential cooled each from a melt, at 10 K/ps from 1,900 to 700 K, at no pressure. r²SCAN relaxed the cells to zero pressure, though a cube keeps a shear stress of about 1 GPa, and aged them: it put a vacancy (neutral, and +2) or a proton at each O, or a hydride beside each metal atom, relaxed, undid that and relaxed again, and kept any form that was over 0.04 eV lower with no O–O or metal–metal bond. A wider search can still find lower ones. A sputtered or ALD film isn't made so, and its structure may differ.", "known_errors": "At 14 sites of seven such defects in two compositions, r²SCAN's search was repeated with about twice the starts and paths. Two, of F and Cl in an O's place, found lower starts and hadn't ended. Of the others' 14 lowest barriers, eight stayed within 0.05 eV, and six fell, by 3 to 23%, so a lower hop is often missed. Converged again in cells four times as large, in r²SCAN at the lower cutoff, 13 barriers moved by 0.06 eV (root mean square; 4% of their mean), and one of them by about 20%. Another, which moves 26 atoms, didn't converge there. At the same structures, 94 r²SCAN barriers, none of them O₂'s, differed in VASP by 0.05 eV (root mean square; 4% of their mean), and the oxide ion's by 9%. Against the RPA at the same structures, 131 barriers of F, Cl, N₂ and the oxide ion differed by 8% in r²SCAN, 4% in HSE06, 5% in DD-PBE0 and 14% in HISS (root mean squares, over their mean of 1.3 eV). These defects' prefactors weren't tested, and nor was the harmonic approximation.", "lab_check": "We know of no measured barrier or rate that is surely this defect's, so these values are unchecked.", "cell": {"atoms": "Ga72 O108", "side_Å": 12.96, "film's_density_g/cm³": 5.26}, "site": "cell 8, site 83 (Ga3), an O that was chosen at random, apart from its cell's others", "charges": [{"charge": "+1", "start": {"it_is": "a fluoride ion", "its_anions": [{"atom": "F", "its_metals_(and_how_many_O_each_has)": "Ga at 2.01 Å (4 O), Ga at 2.01 Å (4 O)", "Bader_charge_e": -0.8}]}, "search": "18 relaxations at neighbouring places, 14 NEBs and 19 saddles, some of which may be the same", "hops": [{"hop": "F moves to another place", "its_move_Å": 3.12, "its_metals": {"kept": "none", "lost": "Ga2", "gained": "Ga2"}, "from_its_site_at_the_start_and_the_end_Å": [0.3, 3.0], "an_O_ends_within_1_Å_of_where_it_was": false, "saddles_on_the_way": 2, "film's_change": {"furthest_move": "F by 3.12 Å", "move_over_0.5_Å": "1 F, 3 O and 1 Ga", "bonds_broken": "1 Ga–O", "bonds_made": "4 Ga–O"}, "saddle": {"its_unstable_mode_moves_most": "F", "its_anions": [{"atom": "F", "its_metals_(and_how_many_O_each_has)": "Ga at 1.96 Å (4 O), Ga at 2.00 Å (4 O), Ga at 2.26 Å (5 O)", "Bader_charge_e": -0.81}], "atoms_within_3.5_Å_of_the_moving_F_xyz": "F 0.00 0.00 0.00; Ga 0.77 -1.25 -1.30; Ga -0.45 1.89 0.46; Ga 1.92 0.55 1.06; O -2.01 0.74 0.85; O 1.35 1.97 -0.32; O -1.15 -1.65 -1.37; O 2.20 -1.04 -0.09; Ga -2.37 -0.69 -0.32; O 0.59 1.64 2.04; O 0.91 -0.06 -2.73; O 1.98 -0.82 2.45", "imaginary_wavenumber_cm⁻¹": 80}, "end": {"it_is": "a fluoride ion", "its_anions": [{"atom": "F", "its_metals_(and_how_many_O_each_has)": "Ga at 1.90 Å (4 O), Ga at 2.17 Å (5 O)", "Bader_charge_e": -0.78}]}, "end_over_the_start_eV": {"r²SCAN": 1.65, "HSE06": 1.74, "DD-PBE0": 1.84, "HISS": 2.03, "HSE06, relaxed": 1.74}, "barrier_eV": {"r²SCAN": 1.88, "HSE06": 1.89, "DD-PBE0": 1.91, "HISS": 1.99, "HSE06, relaxed": 1.9}, "barrier's_range_across_methods": {"eV": 0.11, "percent_of_their_mean": 6}, "repeats": [{"method": "r²SCAN in VASP 6.6.1, with its usual PAW potentials (In_d, Ga_d, Zn, O and F), at 600 eV and at the same k-point and structures. Where a filled level lies within 0.5 eV of the conduction edge, the lower of a singlet and a triplet is taken. A charged cell's PBEsol start warns of BRMIX, as it begins from neutral atoms.", "barrier_eV": 1.91}], "zero-point_change_eV": 0.0, "other_saddles_that_slow_it": [{"over_r²SCAN's_highest_eV": {"r²SCAN": -0.03, "HSE06": 0.03, "DD-PBE0": 0.11, "HISS": 0.19}, "imaginary_wavenumber_cm⁻¹": 75, "zero-point_change_eV": -0.07, "prefactor_THz": {"100 °C": 53.0, "250 °C": 40.0, "400 °C": 35.0}}], "rates": {"100 °C": {"prefactor_THz": 5.4, "log10_of_the_rate_per_second": {"r²SCAN": -12.6, "HSE06": -13.0, "DD-PBE0": -13.6, "HISS": -15.8, "HSE06, relaxed": -13.0}, "range_in_decades": 3.1}, "250 °C": {"prefactor_THz": 5.7, "log10_of_the_rate_per_second": {"r²SCAN": -5.4, "HSE06": -5.6, "DD-PBE0": -6.0, "HISS": -7.5, "HSE06, relaxed": -5.6}, "range_in_decades": 2.1}, "400 °C": {"prefactor_THz": 5.8, "log10_of_the_rate_per_second": {"r²SCAN": -1.3, "HSE06": -1.5, "DD-PBE0": -1.8, "HISS": -2.9, "HSE06, relaxed": -1.5}, "range_in_decades": 1.5}}, "notes": ["Its rates count the other saddle given too, while the barrier and the prefactor beside them are those of r²SCAN's highest alone. A height over it is from single points at both saddles, as the search left them, with spin tested only at a narrow gap. Relaxed HSE06 takes HSE06's."]}], "barriers_of_the_other_hops_that_were_found,_in_r²SCAN_at_the_lower_cutoff_eV": [2.17, 2.27, 2.5, 2.83, 3.2]}], "note_on_the_runs": "A run of rough relaxations has up to four, with the time of all and the steps of the longest.", "run_times": ["rough r²SCAN relaxations of a search, in our DFT code, 5 runs (180 atoms): 611 to 985 s each on 4 vCPUs (AMD EPYC, Intel Xeon).", "rough r²SCAN bands, with their saddles and descents, in our DFT code, 14 runs (180 atoms): 204 to 4,343 s each on 4 vCPUs (AMD EPYC, AMD EPYC 9755, Intel Xeon).", "r²SCAN saddle search and single point, in our DFT code (180 atoms): 201 s on 8 vCPUs (AMD EPYC).", "single points in HSE06, DD-PBE0, HISS, with the search for lower states, in our DFT code, 2 runs (180 atoms): 38 to 43 s each on one H100.", "HSE06 saddle search and single point, in our DFT code (180 atoms): 25 s on one H100.", "r²SCAN relaxation and single point, in our DFT code (180 atoms): 281 s on 8 vCPUs (AMD EPYC 9755).", "HSE06 relaxation and single point, in our DFT code (180 atoms): 23 s on one H100.", "the whole cell's rough r²SCAN force constants, by finite differences, in our DFT code, 3 runs (180 atoms): 245 to 311 s each on one H100.", "single points in r²SCAN, HSE06, DD-PBE0, HISS, with the search for lower states, in our DFT code, 2 runs (180 atoms): 45 to 62 s each on one H100."]}